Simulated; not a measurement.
{"material": "P4mm PbTiO₃(100) on Pnma Sb₂S₃(101)", "family": "junctions of semiconductors and insulators", "design": {"substrate": "Sb2S3", "film": "PbTiO3", "fit": 1}, "method": "One abrupt interface between two stoichiometric slabs in vacuum, at 0 K, with the film strained to the substrate. Indices are on the axes of each space group's standard setting. Each crystal was relaxed beforehand in r²SCAN+rVV10 in VASP. The learned potential PET-MAD ranked its faces and endings, and with D3 chose the arrangement, and but for magnetic metals and some other magnets set the film's thinning and inner displacements and each slab's far face, which DFT holds as they are. r²SCAN+rVV10 in our DFT code (PAW, 480 eV, dipole correction) relaxed up to 6 Å on each side of the interface, and the same atoms of each slab alone, for up to three pairs of endings. The values are those of the pair with the highest work of separation less the cost of its two cuts, which is the potential's less what the bare slabs gain in DFT. Band edges are those of the unstrained bulk crystals in HSE06, plus any spin–orbit shift from r²SCAN in VASP, lined up by the atoms' potentials in each slab's middle, and followed to the interface along any field there.", "check_against_measurements": {"summary": "The valence offsets were compared with published measurements on 103 pairs, whatever face was measured, and the conduction offsets on 40, many of them derived from measured gaps. They were 0.91 and 0.93 eV off (root mean square). Half of the valence offsets were within 0.38 eV, but 19 missed by over 1 eV, and the worst by 3.9 eV. Sorted afterwards, those with a face that is said to be made neutral by a partly filled plane, or with a warning of a field, did no better than predicting no change, and those with a gap of over 6 eV were about 1.2 eV off. The work and the dipole are unchecked. About a fifth of the library was added after this comparison: most of its magnets, ordered alloys and semimetals, every crystal of over 24 atoms, and those with Pr, Nd or a noble gas.", "properties": {"valence offset": {"bar": "missed, with a mean error in a change of 0.92 eV, against a bar of 0.35 and 1.76 for predicting no change", "least_change_taken_as_resolved": "0.95 eV"}, "conduction offset": {"bar": "missed, with a mean error in a change of 0.70 eV, against a bar of 0.35 and 1.42 for predicting no change", "least_change_taken_as_resolved": "0.95 eV"}}}, "warnings": ["Nothing tests how far the two crystals would react in time, or whether this interface could be grown. Other faces, endings or oxygen contents can give very different values."], "caution": "Some of these results are doubtful; see the notes after them.", "substrate": {"formula": "Sb2S3", "space_group": "Pnma", "lattice_lengths_A": [11.443, 3.839, 11.22], "face": "(101)", "cells_in_the_ending": 1, "outer_planes_before_relaxing": "S, S at 1.3 Å, Sb at 1.7 Å, SbS at 2.1 Å", "on_the_relaxed_bare_face": "each element's outermost atom lies at a depth of 0.0 Å for S and 1.6 Å for Sb", "hse06_gap_eV": 1.78, "r2scan_rvv10_gap_without_spin_orbit_coupling_eV": 1.47, "spin_orbit_coupling_included": true, "bare_ionisation_energy_eV": 6.26, "bare_electron_affinity_eV": 4.47}, "film": {"formula": "PbTiO3", "space_group": "P4mm", "lattice_lengths_A": [3.895, 3.895, 4.133], "face": "(100)", "cells_in_the_ending": 1, "outer_planes_before_relaxing": "TiO₂, PbO at 1.9 Å", "on_the_relaxed_bare_face": "each element's outermost atom lies at a depth of 0.0 Å for O, 0.2 Å for Ti and 1.8 Å for Pb", "note": "The lattice lengths are the unstrained crystal's, and the bare levels the strained film's.", "hse06_gap_eV": 2.86, "r2scan_rvv10_gap_without_spin_orbit_coupling_eV": 2.0, "spin_orbit_coupling_included": true, "bare_ionisation_energy_eV": 6.25, "bare_electron_affinity_eV": 3.4}, "fit": "4 cells of PbTiO₃(100) on 1 of Sb₂S₃(101), with [010] along [010], in 61.5 Å² and 160 atoms; the film is strained by −1.5% and −3.1% in the plane and +2.0% along its normal", "values": {"valence_offset_eV": -1.15, "conduction_offset_eV": -0.08, "work_of_separation_J_per_m2": 0.55, "shortest_distance_across_A": 2.16, "interface_dipole_eV": -1.16, "alignment": "between types I and II, as the two conduction edges are nearly level"}, "standard_errors": {}, "definitions": {"valence_offset_eV": "The film's valence edge less the substrate's.", "conduction_offset_eV": "The film's conduction edge less the substrate's.", "work_of_separation_J_per_m2": "The energy to part the interface into two relaxed slabs, with the film still strained.", "shortest_distance_across_A": "The shortest distance between an atom of the substrate and one of the film.", "interface_dipole_eV": "How far joining raises the film's levels against the substrate's, from where a common vacuum level puts them."}, "search": ["the learned potential PET-MAD, with D3's dispersion, relaxed 32 placings of 2 pairs of endings, and has a work of separation of 0.51 J/m² for this one", "Sb₂S₃ ends, before relaxing and in one cell of its face, in S, S at 1.3 Å, Sb at 1.7 Å, SbS at 2.1 Å", "PbTiO₃ ends, before relaxing and in one cell of its face, in TiO₂, PbO at 1.9 Å"], "other_endings": ["in the same DFT with PbTiO₃ ending in PbO, TiO₂ at 1.9 Å, which ranks 0.32 J/m² behind: valence offset +1.14 eV, conduction offset +2.21 eV, dipole −0.10 eV and work of separation 0.25 J/m², with a bare ionisation energy of 5.02 eV for PbTiO₃ and Pb–S nearest across (its joined cell's furthest atom, of S, moved 1.06 Å)"], "bonding": "shortest distance across 2.16 Å (O–Sb, the film's atom first); contacts within 1.17 times their covalent radii and 0.7 Å of both atoms' shortest: O–Sb 3.3 per nm² at 2.16–2.17 Å, Ti–S 4.9 per nm² at 2.53–2.55 Å", "structure": {"cell_A": [[3.839, 0.0, 0.0], [0.0, 16.026, 0.0], [0.0, 0.0, 57.6]], "symbols": "S S Sb S Sb Sb S Sb S S S S Sb S Sb Sb S Sb S S S S Sb S Sb Sb S Sb S S S S Sb S Sb Sb S Sb S S S S Sb S Sb Sb S Sb S S S S Sb S Sb Sb S Sb S S Pb O Ti O O Pb O Ti O O Pb O Ti O O Pb O Ti O O Pb O Ti O O Pb O Ti O O Pb O Ti O O Pb O Ti O O Pb O Ti O O Pb O Ti O O Pb O Ti O O Pb O Ti O O Pb O Ti O O Pb O Ti O O Pb O Ti O O Pb O Ti O O Pb O Ti O O Pb O Ti O O Pb O Ti O O Pb O Ti O O", "substrate_atoms": 60, "positions_from_the_learned_potential_A": [[2.88, 14.32, 6.89], [0.96, 11.51, 8.21], [0.96, 14.0, 8.47], [0.95, 8.05, 8.61], [2.87, 6.46, 8.96], [2.89, 10.73, 9.9], [0.96, 4.13, 9.98], [2.88, 2.11, 10.46], [2.88, 12.97, 10.86], [0.96, 0.45, 11.25], [2.87, 6.79, 11.42], [0.96, 10.22, 11.99], [0.95, 5.09, 12.24], [2.88, 3.07, 12.72], [0.96, 12.54, 12.82], [0.96, 0.81, 13.76], [2.88, 15.17, 13.9], [2.88, 9.3, 14.22], [2.88, 11.8, 14.54], [2.88, 6.21, 14.87], [0.96, 9.19, 15.89], [0.96, 3.59, 16.21], [0.96, 6.1, 16.54], [0.96, 0.22, 16.86], [2.88, 14.58, 17.0], [2.88, 2.83, 17.92], [0.96, 12.33, 18.01], [2.88, 10.3, 18.47], [2.88, 5.14, 18.81], [0.96, 8.61, 19.27], [2.88, 14.96, 19.5], [0.96, 2.4, 19.96], [0.96, 13.26, 20.29], [2.88, 11.23, 20.76], [0.96, 4.71, 20.85], [0.96, 8.98, 21.77], [2.88, 7.32, 21.91], [2.88, 1.44, 22.23], [2.88, 3.95, 22.55], [2.88, 14.38, 22.88], [0.96, 1.33, 23.9], [0.96, 11.76, 24.22], [0.96, 14.27, 24.55], [0.96, 8.39, 24.87], [2.88, 6.73, 25.01], [2.91, 10.99, 25.84], [1.18, 4.26, 26.27], [3.12, 2.29, 26.9], [2.88, 13.24, 26.91], [1.22, 0.67, 27.83], [3.04, 6.95, 27.54], [0.85, 10.48, 27.77], [1.17, 5.28, 28.5], [3.1, 3.36, 29.15], [0.82, 12.68, 28.91], [1.35, 1.02, 30.38], [3.28, 15.39, 30.35], [2.77, 9.14, 29.47], [2.94, 11.6, 30.47], [0.66, 7.88, 30.61], [1.58, 5.17, 50.71], [3.49, 7.76, 50.71], [3.49, 7.47, 48.83], [3.48, 5.68, 48.82], [1.57, 7.79, 48.81], [1.57, 5.33, 46.78], [3.49, 7.75, 46.8], [3.49, 7.47, 44.83], [3.49, 5.71, 44.83], [1.57, 7.77, 44.83], [1.57, 5.32, 42.85], [3.49, 7.74, 42.84], [3.49, 7.47, 40.86], [3.49, 5.71, 40.86], [1.57, 7.77, 40.86], [1.57, 5.32, 38.87], [3.49, 7.74, 38.87], [3.51, 7.44, 36.91], [3.5, 5.66, 36.89], [1.59, 7.73, 36.95], [1.59, 5.44, 34.72], [3.57, 7.69, 34.98], [3.55, 7.5, 33.07], [3.53, 5.7, 33.0], [1.67, 7.66, 33.18], [1.58, 9.17, 50.71], [3.49, 11.77, 50.71], [3.49, 11.47, 48.83], [3.48, 9.69, 48.82], [1.57, 11.8, 48.81], [1.57, 9.33, 46.78], [3.49, 11.75, 46.8], [3.49, 11.48, 44.83], [3.49, 9.71, 44.83], [1.57, 11.78, 44.83], [1.57, 9.33, 42.85], [3.49, 11.75, 42.84], [3.49, 11.48, 40.86], [3.49, 9.71, 40.86], [1.57, 11.78, 40.86], [1.57, 9.33, 38.87], [3.49, 11.75, 38.87], [3.48, 11.47, 36.92], [3.49, 9.7, 36.93], [1.56, 11.77, 36.93], [1.62, 9.4, 34.88], [3.44, 11.71, 34.96], [3.5, 11.45, 33.07], [3.49, 9.67, 33.06], [1.51, 11.69, 33.06], [1.58, 13.18, 50.71], [3.49, 15.78, 50.71], [3.49, 15.48, 48.83], [3.48, 13.7, 48.82], [1.57, 15.8, 48.81], [1.57, 13.34, 46.78], [3.49, 15.76, 46.8], [3.49, 15.48, 44.83], [3.49, 13.72, 44.83], [1.57, 15.79, 44.83], [1.57, 13.33, 42.85], [3.49, 15.76, 42.84], [3.49, 15.48, 40.86], [3.49, 13.72, 40.86], [1.57, 15.79, 40.86], [1.57, 13.33, 38.87], [3.49, 15.76, 38.87], [3.47, 15.52, 36.89], [3.47, 13.74, 36.89], [1.56, 15.79, 36.86], [1.56, 13.37, 34.86], [3.45, 15.79, 34.86], [3.44, 15.43, 32.98], [3.44, 13.67, 33.05], [1.5, 15.77, 32.82], [1.58, 1.16, 50.71], [3.49, 3.76, 50.71], [3.49, 3.46, 48.83], [3.48, 1.68, 48.82], [1.57, 3.78, 48.81], [1.57, 1.32, 46.78], [3.49, 3.74, 46.8], [3.49, 3.46, 44.83], [3.49, 1.7, 44.83], [1.57, 3.77, 44.83], [1.57, 1.31, 42.85], [3.49, 3.74, 42.84], [3.49, 3.46, 40.86], [3.49, 1.7, 40.86], [1.57, 3.77, 40.86], [1.57, 1.31, 38.87], [3.49, 3.74, 38.87], [3.49, 3.47, 36.9], [3.48, 1.69, 36.9], [1.57, 3.72, 36.9], [1.54, 1.37, 34.78], [3.49, 3.61, 34.86], [3.48, 3.5, 33.01], [3.47, 1.74, 32.74], [1.57, 3.75, 32.78]], "relaxed_positions_A": [[2.88, 14.32, 6.89], [0.96, 11.51, 8.21], [0.96, 14.0, 8.47], [0.95, 8.05, 8.61], [2.87, 6.46, 8.96], [2.89, 10.73, 9.9], [0.96, 4.13, 9.98], [2.88, 2.11, 10.46], [2.88, 12.97, 10.86], [0.96, 0.45, 11.25], [2.87, 6.79, 11.42], [0.96, 10.22, 11.99], [0.95, 5.09, 12.24], [2.88, 3.07, 12.72], [0.96, 12.54, 12.82], [0.96, 0.81, 13.76], [2.88, 15.17, 13.9], [2.88, 9.3, 14.22], [2.88, 11.8, 14.54], [2.88, 6.21, 14.87], [0.96, 9.19, 15.89], [0.96, 3.59, 16.21], [0.96, 6.1, 16.54], [0.96, 0.22, 16.86], [2.88, 14.58, 17.0], [2.88, 2.83, 17.92], [0.96, 12.33, 18.01], [2.88, 10.3, 18.47], [2.88, 5.14, 18.81], [0.96, 8.61, 19.27], [2.88, 14.96, 19.5], [0.96, 2.4, 19.96], [0.96, 13.26, 20.29], [2.88, 11.23, 20.76], [0.96, 4.71, 20.85], [0.96, 8.98, 21.77], [2.88, 7.32, 21.91], [2.88, 1.44, 22.23], [2.88, 3.95, 22.55], [2.88, 14.38, 22.88], [0.96, 1.33, 23.9], [0.96, 11.76, 24.22], [0.96, 14.27, 24.55], [0.96, 8.39, 24.87], [2.88, 6.73, 25.01], [2.95, 10.93, 25.82], [1.06, 4.54, 26.03], [3.09, 2.1, 26.77], [2.87, 13.17, 26.95], [1.16, 0.63, 27.58], [3.0, 7.09, 27.54], [0.81, 10.4, 27.83], [1.09, 5.22, 28.34], [3.05, 3.37, 28.93], [0.78, 12.66, 28.96], [1.27, 1.08, 31.04], [3.39, 15.43, 30.44], [2.77, 8.98, 29.42], [2.95, 11.6, 30.53], [0.56, 7.66, 30.62], [1.6, 5.08, 50.71], [3.51, 7.67, 50.71], [3.51, 7.37, 48.83], [3.5, 5.59, 48.82], [1.59, 7.7, 48.81], [1.59, 5.23, 46.78], [3.51, 7.65, 46.8], [3.51, 7.38, 44.83], [3.51, 5.61, 44.84], [1.59, 7.68, 44.83], [1.59, 5.23, 42.85], [3.51, 7.65, 42.85], [3.51, 7.38, 40.86], [3.51, 5.61, 40.86], [1.59, 7.68, 40.86], [1.59, 5.23, 38.87], [3.51, 7.65, 38.87], [3.53, 7.36, 36.9], [3.53, 5.55, 36.87], [1.62, 7.61, 36.95], [1.6, 5.45, 34.77], [3.61, 7.57, 34.96], [3.56, 7.41, 33.01], [3.59, 5.57, 33.02], [1.72, 7.53, 33.17], [1.6, 9.08, 50.71], [3.51, 11.68, 50.71], [3.51, 11.38, 48.83], [3.5, 9.6, 48.82], [1.59, 11.71, 48.81], [1.59, 9.24, 46.78], [3.51, 11.66, 46.8], [3.51, 11.38, 44.83], [3.51, 9.62, 44.84], [1.59, 11.69, 44.83], [1.59, 9.23, 42.85], [3.51, 11.66, 42.85], [3.51, 11.38, 40.86], [3.51, 9.62, 40.86], [1.59, 11.69, 40.86], [1.59, 9.23, 38.87], [3.51, 11.66, 38.87], [3.5, 11.36, 36.91], [3.52, 9.58, 36.92], [1.58, 11.67, 36.93], [1.63, 9.32, 34.83], [3.45, 11.62, 34.97], [3.51, 11.34, 33.0], [3.52, 9.55, 33.07], [1.52, 11.57, 33.1], [1.6, 13.09, 50.71], [3.51, 15.68, 50.71], [3.51, 15.39, 48.83], [3.5, 13.6, 48.82], [1.59, 15.71, 48.81], [1.59, 13.25, 46.78], [3.51, 15.67, 46.8], [3.51, 15.39, 44.83], [3.51, 13.63, 44.84], [1.59, 15.69, 44.83], [1.59, 13.24, 42.85], [3.51, 15.67, 42.85], [3.51, 15.39, 40.86], [3.51, 13.63, 40.86], [1.59, 15.69, 40.86], [1.59, 13.24, 38.87], [3.51, 15.67, 38.87], [3.49, 15.42, 36.89], [3.49, 13.65, 36.88], [1.57, 15.71, 36.85], [1.56, 13.22, 34.91], [3.47, 15.74, 34.84], [3.43, 15.3, 32.96], [3.45, 13.58, 33.07], [1.52, 15.83, 32.75], [1.6, 1.07, 50.71], [3.51, 3.67, 50.71], [3.51, 3.37, 48.83], [3.5, 1.58, 48.82], [1.59, 3.69, 48.81], [1.59, 1.23, 46.78], [3.51, 3.65, 46.8], [3.51, 3.37, 44.83], [3.51, 1.61, 44.84], [1.59, 3.67, 44.83], [1.59, 1.22, 42.85], [3.51, 3.65, 42.85], [3.51, 3.37, 40.86], [3.51, 1.61, 40.86], [1.59, 3.67, 40.86], [1.59, 1.22, 38.87], [3.51, 3.65, 38.87], [3.5, 3.41, 36.92], [3.51, 1.6, 36.88], [1.6, 3.6, 36.9], [1.53, 1.34, 34.95], [3.53, 3.47, 34.85], [3.49, 3.55, 33.03], [3.6, 1.74, 32.46], [1.64, 3.65, 32.82]], "largest_force_eV_per_A": 0.072}, "notes_on_the_results": {"warnings": ["The joined cell has rearranged, moving an atom of S in Sb₂S₃ by 2.3 Å, and another search could end elsewhere."]}, "run_times": ["structure search with the learned potential PET-MAD and D3 (160 atoms): 611 s on 16 vCPUs (AMD EPYC).", "r²SCAN+rVV10 potentials and edges of a bulk crystal in our DFT code, 2 runs (5 to 20 atoms): 4 to 6 s each on 16 vCPUs (AMD EPYC).", "HSE06 band edges of a bulk crystal in our DFT code, 2 runs (5 to 20 atoms): 10 to 18 s each on 16 vCPUs (AMD EPYC).", "r²SCAN+rVV10 relaxation of a slab in our DFT code, 5 runs (60 to 160 atoms): 75 to 2,355 s each on 16 vCPUs (AMD EPYC, Intel Xeon).", "r²SCAN+rVV10 single point of a slab in our DFT code, 5 runs (60 to 160 atoms): 59 to 562 s each on 16 vCPUs (AMD EPYC, Intel Xeon)."]}